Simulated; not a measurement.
{"material": "P2₁/c As₂Se₃(010) on F-43m HoNiSb(110)", "family": "junctions of semiconductors and insulators", "design": {"substrate": "HoNiSb", "film": "As2Se3", "fit": 1}, "method": "One abrupt interface between two stoichiometric slabs in vacuum, at 0 K, with the film strained to the substrate. Indices are on the axes of each space group's standard setting. Each crystal was relaxed beforehand in r²SCAN+rVV10 in VASP. The learned potential PET-MAD ranked its faces and endings, and with D3 chose the arrangement, and but for magnetic metals and some other magnets set the film's thinning and inner displacements and each slab's far face, which DFT holds as they are. r²SCAN+rVV10 in our DFT code (PAW, 480 eV, dipole correction) relaxed up to 6 Å on each side of the interface, and the same atoms of each slab alone, for up to three pairs of endings. The values are those of the pair with the highest work of separation less the cost of its two cuts, which is the potential's less what the bare slabs gain in DFT. Band edges are those of the unstrained bulk crystals in HSE06, plus any spin–orbit shift from r²SCAN in VASP, lined up by the atoms' potentials in each slab's middle, and followed to the interface along any field there.", "check_against_measurements": {"summary": "The valence offsets were compared with published measurements on 103 pairs, whatever face was measured, and the conduction offsets on 40, many of them derived from measured gaps. They were 0.91 and 0.93 eV off (root mean square). Half of the valence offsets were within 0.38 eV, but 19 missed by over 1 eV, and the worst by 3.9 eV. Sorted afterwards, those with a face that is said to be made neutral by a partly filled plane, or with a warning of a field, did no better than predicting no change, and those with a gap of over 6 eV were about 1.2 eV off. The work and the dipole are unchecked. About a fifth of the library was added after this comparison: most of its magnets, ordered alloys and semimetals, every crystal of over 24 atoms, and those with Pr, Nd or a noble gas.", "properties": {"valence offset": {"bar": "missed, with a mean error in a change of 0.92 eV, against a bar of 0.35 and 1.76 for predicting no change", "least_change_taken_as_resolved": "0.95 eV"}, "conduction offset": {"bar": "missed, with a mean error in a change of 0.70 eV, against a bar of 0.35 and 1.42 for predicting no change", "least_change_taken_as_resolved": "0.95 eV"}}}, "known_limit": "Where our DFT code holds a lanthanide's 4f shell in the core, it uses pslibrary's PAW files with an added f projector. That projector was set by agreement with VASP, so a repeat in VASP isn't wholly independent.", "warnings": ["The 4f electrons of Ho are held in the core, as for a trivalent atom, by pslibrary's PAW files with an added f projector that was set by agreement with VASP.", "Nothing tests how far the two crystals would react in time, or whether this interface could be grown. Other faces, endings or oxygen contents can give very different values."], "caution": "Some of these results are doubtful; see the notes after them.", "substrate": {"formula": "HoNiSb", "space_group": "F-43m", "lattice_lengths_A": [6.273, 6.273, 6.273], "face": "(110)", "cells_in_the_ending": 1, "outer_planes_before_relaxing": "HoNiSb, HoNiSb at 2.2 Å", "on_the_relaxed_bare_face": "each element's outermost atom lies at a depth of 0.0 Å for Sb, 0.1 Å for Ho and 0.3 Å for Ni", "hse06_gap_eV": 0.41, "r2scan_rvv10_gap_without_spin_orbit_coupling_eV": 0.39, "spin_orbit_coupling_included": true, "bare_ionisation_energy_eV": 3.89, "bare_electron_affinity_eV": 3.48}, "film": {"formula": "As2Se3", "space_group": "P2_1/c", "lattice_lengths_A": [4.306, 9.982, 12.828], "face": "(010)", "cells_in_the_ending": 1, "outer_planes_before_relaxing": "Se₂, As₂Se at 1.0 Å, As₂Se at 2.2 Å, Se₂ at 3.0 Å", "on_the_relaxed_bare_face": "each element's outermost atom lies at a depth of 0.0 Å for Se and 0.8 Å for As", "note": "The lattice lengths are the unstrained crystal's, and the bare levels the strained film's.", "hse06_gap_eV": 1.96, "r2scan_rvv10_gap_without_spin_orbit_coupling_eV": 1.47, "spin_orbit_coupling_included": true, "bare_ionisation_energy_eV": 5.74, "bare_electron_affinity_eV": 3.78}, "fit": "1 cell of As₂Se₃(010) on 2 of HoNiSb(110), with [100] along [1-10], in 55.6 Å² and 110 atoms; the film is strained by +3.8% and +2.7% in the plane and −1.6% along its normal", "values": {"valence_offset_eV": -0.9, "conduction_offset_eV": 0.65, "work_of_separation_J_per_m2": 1.23, "shortest_distance_across_A": 2.34, "interface_dipole_eV": 0.94, "alignment": "straddling (type I), with the lower conduction edge in HoNiSb and the higher valence edge in HoNiSb"}, "standard_errors": {}, "definitions": {"valence_offset_eV": "The film's valence edge less the substrate's.", "conduction_offset_eV": "The film's conduction edge less the substrate's.", "work_of_separation_J_per_m2": "The energy to part the interface into two relaxed slabs, with the film still strained.", "shortest_distance_across_A": "The shortest distance between an atom of the substrate and one of the film.", "interface_dipole_eV": "How far joining raises the film's levels against the substrate's, from where a common vacuum level puts them."}, "search": ["the learned potential PET-MAD, with D3's dispersion, relaxed 32 placings, and has a work of separation of 1.26 J/m² for this one", "HoNiSb ends, before relaxing and in one cell of its face, in HoNiSb, HoNiSb at 2.2 Å", "As₂Se₃ ends, before relaxing and in one cell of its face, in Se₂, As₂Se at 1.0 Å, As₂Se at 2.2 Å, Se₂ at 3.0 Å", "the potential has no spin, and was given Y in place of Ho"], "other_endings": [], "bonding": "shortest distance across 2.34 Å (Se–Ni, the film's atom first); contacts within 1.17 times their covalent radii and 0.7 Å of both atoms' shortest: Se–Ni 3.6 per nm² at 2.34–2.48 Å, Se–Ho 5.4 per nm² at 2.82–2.87 Å, As–Ho 3.6 per nm² at 3.02–3.51 Å", "structure": {"cell_A": [[4.436, 0.0, 0.0], [0.0, 12.546, 0.0], [0.0, 0.0, 60.48]], "symbols": "Ho Ni Sb Ho Ni Sb Ho Ni Sb Ho Ni Sb Ho Ni Sb Ho Ni Sb Ho Ni Sb Ho Ni Sb Ho Ni Sb Ho Ni Sb Ho Ni Sb Ho Ni Sb Ho Ni Sb Ho Ni Sb Ho Ni Sb Ho Ni Sb Ho Ni Sb Ho Ni Sb Ho Ni Sb Ho Ni Sb Se Se As As Se Se As As Se Se Se Se As As Se Se As As Se Se Se Se As As Se Se As As Se Se Se Se As As Se Se As As Se Se Se Se As As Se Se As As Se Se", "substrate_atoms": 60, "positions_from_the_learned_potential_A": [[2.21, 3.19, 7.73], [4.43, 1.5, 7.93], [2.22, 0.06, 7.67], [0.0, 12.54, 9.99], [2.22, 4.68, 9.99], [4.43, 3.15, 9.97], [2.22, 3.14, 12.23], [0.0, 1.57, 12.23], [2.22, 0.0, 12.23], [0.0, 0.0, 14.45], [2.22, 4.7, 14.45], [0.0, 3.14, 14.45], [2.22, 3.14, 16.66], [0.0, 1.57, 16.66], [2.22, 0.0, 16.66], [0.0, 0.0, 18.88], [2.22, 4.7, 18.88], [0.0, 3.14, 18.88], [2.22, 3.14, 21.1], [0.0, 1.57, 21.1], [2.22, 0.0, 21.1], [0.0, 12.54, 23.34], [2.22, 4.72, 23.31], [0.0, 3.13, 23.31], [2.23, 3.16, 25.53], [0.01, 1.57, 25.55], [2.22, 0.03, 25.59], [0.0, 0.16, 27.93], [2.24, 4.71, 27.74], [0.02, 3.24, 27.72], [2.21, 9.46, 7.73], [4.43, 7.77, 7.93], [2.22, 6.34, 7.67], [0.0, 6.27, 9.99], [2.22, 10.95, 9.99], [4.43, 9.42, 9.97], [2.22, 9.41, 12.23], [0.0, 7.84, 12.23], [2.22, 6.27, 12.23], [0.0, 6.27, 14.45], [2.22, 10.98, 14.45], [0.0, 9.41, 14.45], [2.22, 9.41, 16.66], [0.0, 7.84, 16.66], [2.22, 6.27, 16.66], [0.0, 6.27, 18.88], [2.22, 10.98, 18.88], [0.0, 9.41, 18.88], [2.22, 9.41, 21.1], [0.0, 7.84, 21.1], [2.22, 6.27, 21.1], [4.44, 6.27, 23.36], [2.22, 10.98, 23.32], [4.43, 9.4, 23.33], [2.21, 9.43, 25.57], [4.43, 7.83, 25.59], [2.21, 6.3, 25.63], [4.41, 6.43, 27.99], [2.21, 11.02, 27.74], [4.42, 9.53, 27.77], [3.48, 11.84, 52.81], [3.51, 6.16, 52.69], [0.63, 0.95, 51.97], [0.66, 4.49, 51.86], [1.51, 8.97, 51.8], [3.71, 2.72, 50.88], [2.87, 10.75, 50.76], [2.86, 7.26, 50.66], [1.27, 12.41, 49.94], [1.29, 5.57, 49.8], [1.07, 9.14, 47.91], [1.06, 2.31, 47.65], [3.93, 7.46, 47.06], [3.9, 3.95, 46.85], [3.04, 12.03, 46.85], [0.82, 5.76, 45.84], [1.68, 10.24, 45.83], [1.72, 1.18, 45.63], [3.27, 8.59, 45.04], [3.29, 2.86, 44.77], [3.45, 11.79, 43.0], [3.47, 6.07, 42.74], [0.59, 0.92, 42.14], [0.63, 4.42, 41.94], [1.49, 8.9, 41.95], [3.7, 2.62, 40.93], [2.85, 10.69, 40.92], [2.81, 7.2, 40.72], [1.26, 12.33, 40.13], [1.23, 5.52, 39.86], [1.07, 9.14, 38.09], [1.06, 2.31, 37.82], [3.93, 7.46, 37.24], [3.9, 3.95, 37.02], [3.04, 12.03, 37.02], [0.82, 5.76, 36.02], [1.68, 10.24, 36.01], [1.72, 1.18, 35.8], [3.27, 8.59, 35.22], [3.29, 2.86, 34.94], [4.06, 11.84, 33.0], [4.15, 6.13, 32.82], [1.13, 1.02, 32.44], [1.16, 4.32, 32.21], [2.18, 8.99, 31.66], [4.2, 2.64, 31.26], [3.69, 10.69, 30.82], [3.53, 7.22, 30.74], [2.24, 12.35, 29.76], [1.94, 5.54, 29.87]], "relaxed_positions_A": [[2.21, 3.19, 7.73], [4.43, 1.5, 7.93], [2.22, 0.06, 7.67], [0.0, 12.54, 9.99], [2.22, 4.68, 9.99], [4.43, 3.15, 9.97], [2.22, 3.14, 12.23], [0.0, 1.57, 12.23], [2.22, 0.0, 12.23], [0.0, 0.0, 14.45], [2.22, 4.7, 14.45], [0.0, 3.14, 14.45], [2.22, 3.14, 16.66], [0.0, 1.57, 16.66], [2.22, 0.0, 16.66], [0.0, 0.0, 18.88], [2.22, 4.7, 18.88], [0.0, 3.14, 18.88], [2.22, 3.14, 21.1], [0.0, 1.57, 21.1], [2.22, 0.0, 21.1], [-0.0, 12.53, 23.32], [2.21, 4.71, 23.31], [-0.0, 3.13, 23.3], [2.22, 3.1, 25.5], [-0.0, 1.53, 25.53], [2.21, -0.02, 25.54], [-0.02, 0.08, 27.85], [2.24, 4.66, 27.65], [0.01, 3.22, 27.66], [2.21, 9.46, 7.73], [4.43, 7.77, 7.93], [2.22, 6.34, 7.67], [0.0, 6.27, 9.99], [2.22, 10.95, 9.99], [4.43, 9.42, 9.97], [2.22, 9.41, 12.23], [0.0, 7.84, 12.23], [2.22, 6.27, 12.23], [0.0, 6.27, 14.45], [2.22, 10.98, 14.45], [0.0, 9.41, 14.45], [2.22, 9.41, 16.66], [0.0, 7.84, 16.66], [2.22, 6.27, 16.66], [0.0, 6.27, 18.88], [2.22, 10.98, 18.88], [0.0, 9.41, 18.88], [2.22, 9.41, 21.1], [0.0, 7.84, 21.1], [2.22, 6.27, 21.1], [4.43, 6.26, 23.34], [2.22, 10.97, 23.32], [4.44, 9.39, 23.32], [2.22, 9.38, 25.53], [4.43, 7.8, 25.56], [2.21, 6.25, 25.57], [4.43, 6.36, 27.91], [2.19, 10.98, 27.68], [4.44, 9.51, 27.7], [3.74, 12.01, 52.78], [3.78, 6.33, 52.66], [0.89, 1.13, 51.95], [0.92, 4.67, 51.84], [1.78, 9.15, 51.77], [3.98, 2.89, 50.85], [3.13, 10.92, 50.73], [3.12, 7.44, 50.64], [1.53, 12.58, 49.91], [1.55, 5.75, 49.78], [1.33, 9.32, 47.89], [1.32, 2.48, 47.62], [4.19, 7.63, 47.04], [4.16, 4.13, 46.82], [3.3, 12.2, 46.82], [1.08, 5.94, 45.82], [1.94, 10.41, 45.81], [1.98, 1.35, 45.6], [3.54, 8.76, 45.02], [3.55, 3.03, 44.74], [3.71, 11.96, 42.98], [3.74, 6.24, 42.71], [0.85, 1.1, 42.11], [0.89, 4.6, 41.92], [1.75, 9.07, 41.92], [3.97, 2.8, 40.9], [3.11, 10.86, 40.9], [3.07, 7.38, 40.7], [1.52, 12.51, 40.1], [1.49, 5.7, 39.84], [1.33, 9.32, 38.07], [1.32, 2.48, 37.8], [4.19, 7.63, 37.21], [4.16, 4.13, 37.0], [3.3, 12.2, 37.0], [1.08, 5.94, 36.0], [1.94, 10.41, 35.98], [1.98, 1.35, 35.78], [3.54, 8.76, 35.19], [3.55, 3.03, 34.92], [4.02, 11.92, 32.94], [4.12, 6.21, 32.75], [1.07, 1.13, 32.43], [1.14, 4.45, 32.23], [2.17, 9.07, 31.59], [4.16, 2.74, 31.24], [3.63, 10.81, 30.75], [3.57, 7.36, 30.63], [2.21, 12.48, 29.65], [2.0, 5.64, 29.76]], "largest_force_eV_per_A": 0.046}, "notes_on_the_results": {"warnings": ["The crystals have begun to react or mix, and the values include that. These atoms have lost at least half of their shortest bonds to their own crystal, and are bonded to the other: 1 Se of As₂Se₃ (from As to Ni)."]}, "run_times": ["structure search with the learned potential PET-MAD and D3 (110 atoms): 257 s on 16 vCPUs (AMD EPYC).", "r²SCAN+rVV10 potentials and edges of a bulk crystal in our DFT code, 2 runs (3 to 20 atoms): 6 to 7 s each on 16 vCPUs (AMD EPYC).", "HSE06 band edges of a bulk crystal in our DFT code (3 atoms): 23 s on 16 vCPUs (AMD EPYC).", "HSE06 band edges of a bulk crystal in our DFT code (20 atoms): 35 s on 16 vCPUs (AMD EPYC).", "r²SCAN+rVV10 relaxation of a slab in our DFT code, 3 runs (50 to 110 atoms): 85 to 1,011 s each on 16 vCPUs (Intel Xeon).", "r²SCAN+rVV10 single point of a slab in our DFT code, 3 runs (50 to 110 atoms): 43 to 544 s each on 16 vCPUs (Intel Xeon)."]}